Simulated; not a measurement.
{"formula": "Fr2Ag2TiSe4", "space_group": "C222", "property": "effective masses", "method": {"name": "r²SCAN+rVV10 without spin–orbit coupling or phonons, as the bare bands' conductivity masses, averaged over each edge's carriers at 300 K", "program": "The DFT code and BoltzTraP2 26.3.1", "known_error": "In our tests against HSE06 with spin–orbit coupling, r²SCAN's mean masses were 8% off for the electrons of 12 semiconductors and 13% off for the holes of nine, which were mostly too light."}, "notes": ["A carrier's mass is the harmonic mean over directions.", "The distance to the next band is the least at one k-point, among the states within 0.1 eV of the edge.", "Spin–orbit coupling on its heavy atoms can change the masses markedly.", "Values are capped at 50 mₑ. A heavier mass is only rough, and the interpolation's noise can make it far too light.", "Coordinates of k are in the reciprocal axes of the conventional cell.", "The remaining notes are on the crystal's structure and ground state.", "Nearly all the compounds of Fr from which the hull is built are copies of like elements' compounds, so a missing competing phase is likelier than usual.", "r²SCAN+rVV10 puts Cu's and Ag's filled d levels too high, so such a compound's gap is typically 0.6 to 1.1 eV too narrow, and can close."], "values": {"electron_mass_mₑ": 0.95, "electron_masses_by_direction_mₑ": {"along a": 0.74, "along b": 1.1, "along c": 1.1}, "electron_density_of_states_mass_mₑ": 0.91, "effective_density_of_conduction_states_at_300_K_per_cm3": 2.2e+19, "conduction_bottom_at": "zone-boundary point k = (0, 1, 0)", "distance_to_the_next_conduction_band_eV": 0.32, "hole_mass_mₑ": 0.85, "hole_masses_by_direction_mₑ": {"along a": 0.53, "along c": 0.61, "along b": "over 50"}, "hole_density_of_states_mass_mₑ": 2.1, "effective_density_of_valence_states_at_300_K_per_cm3": 7.9e+19, "valence_top_at": "near k = (0.48, 0.03, 0.5)", "distance_to_the_next_valence_band_eV": 0.22}, "structure": {"cell": {"a": 6.239, "b": 14.368, "c": 6.213}, "sites": [["Fr", "4k", 0.25, 0.25, 0.2725], ["Ag", "2a", 0, 0, 0], ["Ag", "2c", 0.5, 0, 0.5], ["Ti", "2b", 0, 0.5, 0], ["Se", "8l", 0.2219, 0.3993, 0.7801]], "relaxed_in": "r²SCAN+rVV10", "starting_structure": "a guess, made by putting other elements into another crystal's structure, with its cell estimated from like compounds, by learned potentials and a fit to DFT's volumes"}, "ground_state": {"method": "r²SCAN+rVV10", "program": "dft", "energy_above_hull_meV_per_atom": 0, "magnetic_order": "none"}, "notes_on_the_results": {"notes": ["Holes, whose edge lies at a point near k = (0.48, 0.03, 0.5): 0.53 mₑ along a, 0.61 along c and 58 along b, with a harmonic mean of 0.85. Their density-of-states mass, with all bands and valleys, is 2.14 mₑ. At the edge's own wavevector, the next band lies 0.39 eV lower. Among the states within 0.1 eV of the edge, that vertical distance falls to about 0.22 eV."]}, "run_times": {"this_property": ["r²SCAN+rVV10 single point with band energies, 2 runs (9 atoms, 36 k-points): 55 s (bands at 1 k-point) and 91 s (bands at 42 k-points) on 4 vCPUs (Intel Xeon).", "r²SCAN+rVV10 single point with band energies, 4 runs (9 atoms, 36 k-points): from 56 s to 91 s (both of those: bands at 320 k-points) on 16 vCPUs (Intel Xeon), summing to 4.7 min.", "BoltzTraP2, band interpolation and Boltzmann transport (9 atoms, 6 bands, 466 irreducible k-points): 6 s on 4 vCPUs (AMD EPYC).", "Together these used 85 vCPU-minutes."]}}